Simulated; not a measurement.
{"formula": "Cs5Pt2At", "space_group": "I4/mcm", "property": "Bader charges", "method": {"name": "r²SCAN, with Bader's analysis of the density", "program": "our DFT code", "known_error": "In our tests on over 100 crystals, our DFT code's and VASP's mean charges of an element differed by 0.01 e in the median, and by about 0.3 e at most, in perchlorates, where our DFT code's match a calculation with all the electrons."}, "notes": ["A Bader charge is not an oxidation state: in a salt it's usually smaller, and in an alloy it also counts how the atoms share the space.", "Our own script averages the atoms' charges, and gives any maximum of the density on a bond between two like atoms of a non-metal or metalloid to those atoms.", "The values leave out spin–orbit coupling.", "The remaining notes are on the crystal's structure and ground state.", "Nearly all the compounds of At from which the hull is built are copies of like elements' compounds, so a missing competing phase is likelier than usual.", "Spin–orbit coupling, left out unless a result names it, is strong in At. In our r²SCAN tests it raised four astatides' formation energies by 0.2 eV per At atom, lowered KAtF₄'s by as much, and narrowed the astatides' gaps by up to 0.9 eV.", "The ground state's two gaps alone don't show whether spin–orbit coupling has inverted the bands.", "In an intermetallic compound, boride, carbide or silicide of a transition metal, the gap in r²SCAN can be too wide as well as too narrow.", "With spin–orbit coupling a gap in r²SCAN is usually too narrow, unless the bands are inverted, so it needn't be nearer the real one than the gap without."], "structure": {"cell": {"a": 9.498, "c": 16.531}, "sites": [["Cs", "4c", 0, 0, 0], ["Cs", "16l", 0.1488, 0.6488, 0.1213], ["Pt", "8h", 0.3459, 0.8459, 0], ["At", "4a", 0, 0, 0.25]], "relaxed_in": "r²SCAN", "starting_structure": "a guess, made by putting other elements into another crystal's structure, with its cell estimated from like compounds, by learned potentials and a fit to DFT's volumes"}, "values": {"mean_charges_e": {"Cs": 0.7, "Pt": -1.33, "At": -0.81}, "mean_basin_volumes_Å3": {"Cs": 40.4, "Pt": 43.6, "At": 69.5}}, "ground_state": {"method": "r²SCAN", "program": "our DFT code", "energy_above_hull_meV_per_atom": 30, "magnetic_order": "none"}, "notes_on_the_results": {"notes": ["The basins leave out 4% of the cell, where the density is under 0.001 electrons per bohr³."]}, "run_times": {"this_property": ["Our DFT code, r²SCAN single point with Bader charges (16 atoms, 75 k-points): 53 s on 4 vCPUs (Intel Xeon)."]}}